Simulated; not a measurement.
{"formula": "FrMnTe2", "space_group": "C2/c", "property": "band gap", "method": {"name": "HSE06, without phonons or spin–orbit coupling", "program": "dft", "known_error": "In our tests HSE06 and r²SCAN disagreed on which magnets are half-metals, as on Co₂MnSi and Co₂FeSi, and we have no test of one spin's gap against measurement."}, "notes": ["HSE06 exaggerates a metal's splitting of the spins, and can make a half-metal of one that really has no such gap, or no moments.", "The calculation keeps the crystal's symmetry, so it could miss a gap that needs orbitals or charges to order, or atoms to pair.", "The remaining notes are on the crystal's structure and ground state.", "Nearly all the compounds of Fr from which the hull is built are copies of like elements' compounds, so a missing competing phase is likelier than usual.", "r²SCAN+rVV10 can give a metal moments that are too large, or that the real one lacks, and can choose the wrong order."], "caution": "The crystal's structure or ground state is in some doubt; see the notes after the results.", "values": {"band_gap_eV": 0.0, "gap_of_one_spin_eV": 2.74}, "structure": {"cell": {"a": 7.541, "b": 13.583, "c": 6.804, "beta": 116.92}, "sites": [["Fr", "4e", 0, 0.1354, 0.25], ["Mn", "4e", 0, 0.4999, 0.25], ["Te", "8f", 0.1801, 0.3809, 0.088]], "relaxed_in": "r²SCAN+rVV10", "starting_structure": "a guess, made by putting other elements into a known structure and scaling its cell"}, "ground_state": {"method": "r²SCAN+rVV10", "program": "dft", "energy_above_hull_meV_per_atom": 103, "band_gap_eV": 0.0, "band_gap_with_spin_orbit_eV": 0.0, "magnetic_order": "ferromagnetic"}, "notes_on_the_results": {"notes": ["It is a half-metal in HSE06: the minority spin has a gap of 2.74 eV, with the Fermi level about 0.6 eV above the gap's lower edge.", "In r²SCAN+rVV10 it is a half-metal too.", "The remaining notes are on the crystal's structure and ground state.", "The crystal's relaxation moved far from the starting structure.", "Another structure of this formula, one built by analogy with a form of CsMnTe₂, in space group C2/m, lies 52 meV per atom below the crystal."]}, "run_times": {"this_property": ["HSE06 single point with band energies, 2 runs (8 atoms, 48 k-points, bands at 9 k-points, spin-polarised): 45 to 86 s each on 32 vCPUs (Intel Xeon).", "PBEsol+U single point, 2 runs (8 atoms, 12 k-points, spin-polarised): 16 to 22 s each on 4 vCPUs (Intel Xeon).", "PBEsol+U search for the lowest filling of the orbitals (8 atoms, 12 k-points, spin-polarised, light settings): 15 s on 4 vCPUs (Intel Xeon).", "Together these used 73 vCPU-minutes."]}}